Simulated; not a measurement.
{"material": "Pm-3m SrTiO₃(110) on P6₃/mmc YSF(10-10)", "family": "junctions of semiconductors and insulators", "design": {"substrate": "YSF", "film": "SrTiO3", "fit": 1}, "method": "One abrupt interface between two stoichiometric slabs in vacuum, at 0 K, with the film strained to the substrate. Indices are on the axes of each space group's standard setting. Each crystal was relaxed beforehand in r²SCAN+rVV10 in VASP. The learned potential PET-MAD ranked its faces and endings, and with D3 chose the arrangement, and but for magnetic metals and some other magnets set the film's thinning and inner displacements and each slab's far face, which DFT holds as they are. r²SCAN+rVV10 in our DFT code (PAW, 480 eV, dipole correction) relaxed up to 6 Å on each side of the interface, and the same atoms of each slab alone, for up to three pairs of endings. The values are those of the pair with the highest work of separation less the cost of its two cuts, which is the potential's less what the bare slabs gain in DFT. Band edges are those of the unstrained bulk crystals in HSE06, plus any spin–orbit shift from r²SCAN in VASP, lined up by the atoms' potentials in each slab's middle, and followed to the interface along any field there.", "check_against_measurements": {"summary": "The valence offsets were compared with published measurements on 103 pairs, whatever face was measured, and the conduction offsets on 40, many of them derived from measured gaps. They were 0.91 and 0.93 eV off (root mean square). Half of the valence offsets were within 0.38 eV, but 19 missed by over 1 eV, and the worst by 3.9 eV. Sorted afterwards, those with a face that is said to be made neutral by a partly filled plane, or with a warning of a field, did no better than predicting no change, and those with a gap of over 6 eV were about 1.2 eV off. The work and the dipole are unchecked. About a fifth of the library was added after this comparison: most of its magnets, ordered alloys and semimetals, every crystal of over 24 atoms, and those with Pr, Nd or a noble gas.", "properties": {"valence offset": {"bar": "missed, with a mean error in a change of 0.92 eV, against a bar of 0.35 and 1.76 for predicting no change", "least_change_taken_as_resolved": "0.95 eV"}, "conduction offset": {"bar": "missed, with a mean error in a change of 0.70 eV, against a bar of 0.35 and 1.42 for predicting no change", "least_change_taken_as_resolved": "0.95 eV"}}}, "warnings": ["Nothing tests how far the two crystals would react in time, or whether this interface could be grown. Other faces, endings or oxygen contents can give very different values."], "caution": "Some of these results are doubtful; see the notes after them.", "substrate": {"formula": "YSF", "space_group": "P6_3/mmc", "lattice_lengths_A": [4.027, 4.027, 16.708], "face": "(10-10)", "cells_in_the_ending": 1, "outer_planes_before_relaxing": "F, YS₂ at 1.2 Å, Y₂F₂ at 2.3 Å", "on_the_relaxed_bare_face": "each element's outermost atom lies at a depth of 0.0 Å for F, 0.6 Å for S and 0.9 Å for Y", "hse06_gap_eV": 3.53, "r2scan_rvv10_gap_without_spin_orbit_coupling_eV": 2.94, "spin_orbit_coupling_included": true, "bare_ionisation_energy_eV": 6.97, "bare_electron_affinity_eV": 3.44}, "film": {"formula": "SrTiO3", "space_group": "Pm-3m", "lattice_lengths_A": [3.902, 3.902, 3.902], "face": "(110)", "cells_in_the_ending": 1, "outer_planes_before_relaxing": "O, SrTiO at 1.4 Å, O₂ at 2.8 Å (the cut goes through a plane of O₂, and leaves it partly filled, with O)", "on_the_relaxed_bare_face": "each element's outermost atom lies at a depth of 0.0 Å for O, 1.0 Å for Sr and 1.1 Å for Ti", "note": "The lattice lengths are the unstrained crystal's, and the bare levels the strained film's.", "hse06_gap_eV": 3.34, "r2scan_rvv10_gap_without_spin_orbit_coupling_eV": 2.27, "spin_orbit_coupling_included": true, "bare_ionisation_energy_eV": 7.01, "bare_electron_affinity_eV": 3.67}, "fit": "3 cells of SrTiO₃(110) on 1 of YSF(10-10), with [001] along [1-210], in 67.3 Å² and 177 atoms; the film is strained by +3.2% and +0.9% in the plane and −1.1% along its normal", "values": {"valence_offset_eV": -1.37, "conduction_offset_eV": -1.57, "work_of_separation_J_per_m2": 1.21, "shortest_distance_across_A": 1.94, "interface_dipole_eV": -1.34, "alignment": "staggered (type II), with the lower conduction edge in SrTiO₃ and the higher valence edge in YSF"}, "standard_errors": {}, "definitions": {"valence_offset_eV": "The film's valence edge less the substrate's.", "conduction_offset_eV": "The film's conduction edge less the substrate's.", "work_of_separation_J_per_m2": "The energy to part the interface into two relaxed slabs, with the film still strained.", "shortest_distance_across_A": "The shortest distance between an atom of the substrate and one of the film.", "interface_dipole_eV": "How far joining raises the film's levels against the substrate's, from where a common vacuum level puts them."}, "search": ["the learned potential PET-MAD, with D3's dispersion, relaxed 32 placings, and has a work of separation of 1.18 J/m² for this one", "YSF ends, before relaxing and in one cell of its face, in F, YS₂ at 1.2 Å, Y₂F₂ at 2.3 Å", "SrTiO₃ ends, before relaxing and in one cell of its face, in O, SrTiO at 1.4 Å, O₂ at 2.8 Å (the cut goes through a plane of O₂, and leaves it partly filled, with O)"], "other_endings": [], "bonding": "shortest distance across 1.94 Å (Ti–F, the film's atom first); contacts within 1.17 times their covalent radii and 0.7 Å of both atoms' shortest: Ti–F 1.5 per nm² at 1.94 Å, O–Y 7.4 per nm² at 2.26–2.85 Å, Sr–F 4.5 per nm² at 2.41–2.48 Å, Sr–S 3.0 per nm² at 2.84–2.95 Å", "structure": {"cell_A": [[4.027, 0.0, 0.0], [0.0, 16.708, 0.0], [0.0, 0.0, 53.76]], "symbols": "F Y S S Y Y F F Y S S F Y S S F Y Y F F Y S S F Y S S F Y Y F F Y S S F Y S S F Y Y F F Y S S F Y S S F Y Y F F Y S S F Y S S F Y Y F F Y S S F O Sr Ti O O O Sr Ti O O O Sr Ti O O O Sr Ti O O O Sr Ti O O O Sr Ti O O O Sr Ti O O O Sr Ti O O O Sr Ti O O O Sr Ti O O O Sr Ti O O O Sr Ti O O O Sr Ti O O O Sr Ti O O O Sr Ti O O O Sr Ti O O O Sr Ti O O O Sr Ti O O O Sr Ti O O O Sr Ti O O O Sr Ti O O", "substrate_atoms": 72, "positions_from_the_learned_potential_A": [[2.01, 4.37, 6.64], [4.02, 4.14, 7.55], [0.0, 1.47, 7.19], [0.0, 6.97, 7.5], [2.01, 0.69, 8.72], [2.02, 8.2, 8.7], [2.01, 12.56, 8.75], [2.02, 3.25, 8.9], [4.03, 12.71, 9.88], [0.0, 15.52, 9.62], [0.0, 9.87, 9.72], [0.0, 4.55, 9.71], [2.01, 4.19, 11.0], [2.01, 1.5, 11.27], [2.01, 6.93, 11.04], [2.02, 13.08, 11.09], [0.0, 16.64, 12.13], [0.0, 8.44, 12.11], [0.0, 12.2, 12.09], [4.03, 4.12, 12.07], [2.01, 12.53, 13.31], [2.01, 15.27, 13.31], [2.01, 9.8, 13.31], [2.01, 4.18, 13.31], [0.0, 4.18, 14.47], [0.0, 1.44, 14.47], [0.0, 6.91, 14.47], [0.0, 12.53, 14.47], [2.01, 0.0, 15.63], [2.01, 8.35, 15.63], [2.01, 12.53, 15.63], [2.01, 4.18, 15.63], [4.03, 12.53, 16.8], [4.03, 15.27, 16.8], [4.03, 9.8, 16.8], [4.03, 4.18, 16.8], [2.01, 4.18, 17.96], [2.01, 1.44, 17.96], [2.01, 6.91, 17.96], [2.01, 12.53, 17.96], [0.0, 0.0, 19.12], [0.0, 8.35, 19.12], [0.0, 12.53, 19.12], [0.0, 4.18, 19.12], [2.01, 12.53, 20.28], [2.01, 15.27, 20.28], [2.01, 9.8, 20.28], [2.01, 4.18, 20.28], [0.0, 4.18, 21.44], [0.0, 1.44, 21.44], [0.0, 6.91, 21.44], [0.0, 12.53, 21.44], [2.02, 16.7, 22.64], [2.01, 8.38, 22.69], [2.02, 12.77, 22.6], [2.01, 3.98, 22.63], [0.01, 12.55, 23.72], [0.01, 15.3, 23.74], [4.02, 9.76, 23.84], [4.02, 4.43, 23.8], [2.01, 4.2, 24.89], [2.03, 1.54, 24.94], [1.97, 6.88, 25.0], [2.02, 12.13, 24.86], [0.02, 0.14, 26.21], [3.98, 8.16, 26.34], [0.01, 12.83, 25.99], [4.0, 4.16, 26.24], [2.04, 12.56, 27.03], [2.04, 15.22, 26.69], [1.95, 9.78, 27.18], [0.05, 14.93, 28.76], [0.06, 6.12, 47.12], [2.08, 10.49, 46.08], [0.06, 7.5, 46.06], [2.07, 7.88, 46.12], [0.04, 9.39, 44.9], [0.05, 6.56, 44.53], [2.09, 7.7, 43.32], [0.14, 10.46, 43.37], [2.04, 10.52, 43.36], [0.05, 6.34, 41.99], [0.05, 9.12, 41.99], [2.06, 10.51, 40.63], [0.05, 7.73, 40.63], [2.06, 7.73, 40.63], [0.05, 9.12, 39.26], [0.05, 6.34, 39.26], [2.06, 7.73, 37.9], [0.05, 10.51, 37.9], [2.06, 10.51, 37.9], [0.05, 6.34, 36.54], [0.05, 9.12, 36.54], [2.06, 10.51, 35.17], [0.05, 7.73, 35.17], [2.06, 7.73, 35.17], [0.03, 9.07, 33.73], [0.03, 6.3, 33.8], [2.11, 7.69, 32.52], [0.14, 10.53, 32.48], [2.01, 10.52, 32.5], [0.0, 6.44, 31.1], [0.02, 9.4, 30.87], [2.1, 10.6, 29.92], [0.18, 7.75, 29.84], [2.01, 7.83, 29.98], [4.01, 6.95, 28.24], [0.06, 0.55, 47.12], [2.08, 4.92, 46.08], [0.06, 1.93, 46.06], [2.07, 2.31, 46.12], [0.04, 3.82, 44.9], [0.05, 0.99, 44.53], [2.09, 2.14, 43.32], [0.14, 4.89, 43.37], [2.04, 4.95, 43.36], [0.05, 0.77, 41.99], [0.05, 3.55, 41.99], [2.06, 4.94, 40.63], [0.05, 2.16, 40.63], [2.06, 2.16, 40.63], [0.05, 3.55, 39.26], [0.05, 0.77, 39.26], [2.06, 2.16, 37.9], [0.05, 4.94, 37.9], [2.06, 4.94, 37.9], [0.05, 0.77, 36.54], [0.05, 3.55, 36.54], [2.06, 4.94, 35.17], [0.05, 2.16, 35.17], [2.06, 2.16, 35.17], [0.03, 3.51, 33.66], [0.01, 0.81, 33.82], [2.11, 2.1, 32.46], [0.14, 4.9, 32.38], [2.01, 4.95, 32.37], [0.04, 0.89, 31.09], [0.01, 3.86, 30.72], [2.13, 5.11, 29.68], [0.15, 2.08, 29.72], [2.01, 2.36, 29.72], [0.01, 1.0, 28.29], [0.06, 11.69, 47.12], [2.08, 16.06, 46.08], [0.06, 13.07, 46.06], [2.07, 13.45, 46.12], [0.04, 14.96, 44.9], [0.05, 12.13, 44.53], [2.09, 13.27, 43.32], [0.14, 16.03, 43.37], [2.04, 16.09, 43.36], [0.05, 11.91, 41.99], [0.05, 14.69, 41.99], [2.06, 16.08, 40.63], [0.05, 13.3, 40.63], [2.06, 13.3, 40.63], [0.05, 14.69, 39.26], [0.05, 11.91, 39.26], [2.06, 13.3, 37.9], [0.05, 16.08, 37.9], [2.06, 16.08, 37.9], [0.05, 11.91, 36.54], [0.05, 14.69, 36.54], [2.06, 16.08, 35.17], [0.05, 13.3, 35.17], [2.06, 13.3, 35.17], [0.04, 14.72, 33.85], [0.02, 11.87, 33.85], [2.11, 13.36, 32.47], [0.14, 16.06, 32.46], [2.0, 16.16, 32.48], [0.02, 12.03, 31.21], [3.98, 14.74, 31.22], [2.11, 16.13, 29.51], [0.13, 13.28, 29.79], [2.0, 13.34, 29.77], [3.98, 12.13, 28.41]], "relaxed_positions_A": [[2.01, 4.37, 6.64], [4.02, 4.14, 7.55], [0.0, 1.47, 7.19], [0.0, 6.97, 7.5], [2.01, 0.69, 8.72], [2.02, 8.2, 8.7], [2.01, 12.56, 8.75], [2.02, 3.25, 8.9], [4.03, 12.71, 9.88], [0.0, 15.52, 9.62], [0.0, 9.87, 9.72], [0.0, 4.55, 9.71], [2.01, 4.19, 11.0], [2.01, 1.5, 11.27], [2.01, 6.93, 11.04], [2.02, 13.08, 11.09], [0.0, 16.64, 12.13], [0.0, 8.44, 12.11], [0.0, 12.2, 12.09], [4.03, 4.12, 12.07], [2.01, 12.53, 13.31], [2.01, 15.27, 13.31], [2.01, 9.8, 13.31], [2.01, 4.18, 13.31], [0.0, 4.18, 14.47], [0.0, 1.44, 14.47], [0.0, 6.91, 14.47], [0.0, 12.53, 14.47], [2.01, 0.0, 15.63], [2.01, 8.35, 15.63], [2.01, 12.53, 15.63], [2.01, 4.18, 15.63], [4.03, 12.53, 16.8], [4.03, 15.27, 16.8], [4.03, 9.8, 16.8], [4.03, 4.18, 16.8], [2.01, 4.18, 17.96], [2.01, 1.44, 17.96], [2.01, 6.91, 17.96], [2.01, 12.53, 17.96], [0.0, 0.0, 19.12], [0.0, 8.35, 19.12], [0.0, 12.53, 19.12], [0.0, 4.18, 19.12], [2.01, 12.53, 20.28], [2.01, 15.27, 20.28], [2.01, 9.8, 20.28], [2.01, 4.18, 20.28], [0.0, 4.18, 21.44], [0.0, 1.44, 21.44], [0.0, 6.91, 21.44], [0.0, 12.53, 21.44], [2.02, 16.68, 22.64], [2.01, 8.38, 22.66], [2.02, 12.74, 22.59], [2.02, 4.2, 22.7], [0.01, 12.53, 23.7], [0.01, 15.29, 23.72], [4.02, 9.75, 23.84], [4.04, 4.21, 24.27], [2.03, 4.18, 25.02], [2.04, 1.53, 24.94], [1.98, 6.86, 24.97], [2.02, 12.12, 24.84], [0.03, 0.09, 26.19], [3.98, 8.17, 26.3], [0.01, 12.82, 25.95], [2.09, 4.27, 27.16], [2.03, 12.53, 27.0], [2.05, 15.19, 26.71], [1.96, 9.75, 27.18], [0.06, 14.97, 28.79], [0.07, 6.1, 47.07], [2.09, 10.47, 46.03], [0.07, 7.48, 46.01], [2.07, 7.86, 46.07], [0.05, 9.37, 44.85], [0.06, 6.54, 44.48], [2.1, 7.69, 43.27], [0.15, 10.44, 43.32], [2.04, 10.5, 43.31], [0.05, 6.32, 41.94], [0.05, 9.1, 41.94], [2.07, 10.5, 40.58], [0.05, 7.71, 40.58], [2.07, 7.71, 40.58], [0.05, 9.1, 39.21], [0.05, 6.32, 39.21], [2.07, 7.71, 37.85], [0.05, 10.5, 37.85], [2.07, 10.5, 37.85], [0.05, 6.32, 36.49], [0.05, 9.1, 36.49], [2.07, 10.5, 35.12], [0.05, 7.71, 35.12], [2.07, 7.71, 35.12], [0.03, 9.06, 33.7], [0.04, 6.3, 33.76], [2.12, 7.65, 32.47], [0.15, 10.52, 32.43], [2.02, 10.5, 32.47], [0.02, 6.44, 31.07], [0.03, 9.39, 30.85], [2.12, 10.59, 29.89], [0.18, 7.74, 29.8], [2.02, 7.83, 29.94], [4.02, 6.93, 28.19], [0.07, 0.53, 47.07], [2.09, 4.91, 46.03], [0.07, 1.91, 46.01], [2.07, 2.29, 46.07], [0.05, 3.8, 44.85], [0.06, 0.97, 44.48], [2.1, 2.12, 43.27], [0.15, 4.88, 43.32], [2.04, 4.93, 43.31], [0.05, 0.75, 41.94], [0.05, 3.53, 41.94], [2.07, 4.93, 40.58], [0.05, 2.14, 40.58], [2.07, 2.14, 40.58], [0.05, 3.53, 39.21], [0.05, 0.75, 39.21], [2.07, 2.14, 37.85], [0.05, 4.93, 37.85], [2.07, 4.93, 37.85], [0.05, 0.75, 36.49], [0.05, 3.53, 36.49], [2.07, 4.93, 35.12], [0.05, 2.14, 35.12], [2.07, 2.14, 35.12], [0.04, 3.49, 33.62], [0.02, 0.78, 33.79], [2.12, 2.09, 32.42], [0.17, 4.88, 32.29], [2.01, 4.92, 32.33], [0.03, 0.83, 31.06], [0.02, 3.84, 30.65], [2.16, 5.13, 29.43], [0.17, 2.06, 29.71], [2.01, 2.23, 29.79], [0.02, 1.03, 28.24], [0.07, 11.67, 47.07], [2.09, 16.04, 46.03], [0.07, 13.05, 46.01], [2.07, 13.43, 46.07], [0.05, 14.94, 44.85], [0.06, 12.11, 44.48], [2.1, 13.26, 43.27], [0.15, 16.01, 43.32], [2.04, 16.07, 43.31], [0.05, 11.89, 41.94], [0.05, 14.67, 41.94], [2.07, 16.07, 40.58], [0.05, 13.28, 40.58], [2.07, 13.28, 40.58], [0.05, 14.67, 39.21], [0.05, 11.89, 39.21], [2.07, 13.28, 37.85], [0.05, 16.07, 37.85], [2.07, 16.07, 37.85], [0.05, 11.89, 36.49], [0.05, 14.67, 36.49], [2.07, 16.07, 35.12], [0.05, 13.28, 35.12], [2.07, 13.28, 35.12], [0.04, 14.71, 33.83], [0.03, 11.87, 33.8], [2.12, 13.35, 32.43], [0.15, 16.04, 32.42], [2.01, 16.13, 32.45], [0.03, 12.0, 31.15], [4.0, 14.69, 31.22], [2.12, 16.16, 29.49], [0.15, 13.28, 29.75], [2.01, 13.31, 29.74], [3.99, 12.14, 28.36]], "largest_force_eV_per_A": 0.077}, "notes_on_the_results": {"warnings": ["SrTiO₃'s bare levels, and so the dipole, are those of its partly filled plane, and may be far from a real surface's. So may the line-up, where the crystals hardly bond.", "The joined cell has rearranged, moving an atom of F in YSF by 2.5 Å, and another search could end elsewhere.", "The crystals have begun to react or mix, and the values include that. These atoms have lost at least half of their shortest bonds to their own crystal, and are bonded to the other: 1 F of YSF (from Y to Sr) and 1 F of YSF (from Y to Ti)."]}, "run_times": ["structure search with the learned potential PET-MAD and D3 (177 atoms): 407 s on 16 vCPUs (AMD EPYC).", "r²SCAN+rVV10 potentials and edges of a bulk crystal in our DFT code, 2 runs (5 to 12 atoms): 4 to 7 s each on 16 vCPUs (AMD EPYC).", "HSE06 band edges of a bulk crystal in our DFT code, 2 runs (5 to 12 atoms): 5 to 9 s each on 16 vCPUs (AMD EPYC, Intel Xeon).", "r²SCAN+rVV10 relaxation of a slab in our DFT code, 3 runs (72 to 177 atoms): 48 to 1,256 s each on 16 vCPUs (AMD EPYC).", "r²SCAN+rVV10 single point of a slab in our DFT code, 3 runs (72 to 177 atoms): 36 to 424 s each on 16 vCPUs (AMD EPYC, Intel Xeon)."]}